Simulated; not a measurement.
{"formula": "CsLiUTe3", "space_group": "Cmcm", "property": "orbital make-up of the electronic states", "method": {"name": "r²SCAN+rVV10, with Löwdin's projections of the states", "program": "our DFT code", "known_error": "In our tests on 61 crystals, our DFT code and VASP agreed within 0.05 eV on a centre and 1 point on a share nine times in ten, but another choice of orbitals often changes a share by 10 to 60% of itself, and typically moves a centre by 0.1 eV, or by 0.3 for an early metal's d and 0.7 for a metal's p."}, "notes": ["Our DFT code projects the states on free atoms' orbitals, made orthogonal by Löwdin's method, and our own script averages over energy, so counts and shares are approximate.", "The remaining notes are on the crystal's structure and ground state.", "A partly filled 5f shell has several states in r²SCAN, and a calculation can end in one that is up to 0.1 eV per atom above the lowest, with another gap and another ranking of the magnetic orders.", "The ground state's moments on uranium are the spins alone, without the orbital moments that spin–orbit coupling brings. The real moments on uranium, and their order, may be quite different, or they may vanish.", "With spin–orbit coupling a gap in r²SCAN+rVV10 is usually too narrow, so it needn't be nearer the real one than the gap without.", "r²SCAN+rVV10 can choose the wrong magnetic order, or give one to a crystal that really has none."], "caution": "The crystal's structure or ground state is in some doubt; see the notes after the results.", "structure": {"cell": {"a": 4.556, "b": 16.108, "c": 11.783}, "sites": [["Cs", "4c", 0, 0.2571, 0.25], ["Li", "4c", 0, 0.5404, 0.25], ["U", "4a", 0, 0, 0], ["Te", "4c", 0, 0.9463, 0.25], ["Te", "8f", 0, 0.3757, 0.5465]], "relaxed_in": "r²SCAN+rVV10", "starting_structure": "a guess, made by putting other elements into another crystal's structure, and relaxing or resizing it with learned potentials"}, "values": {"filled_shells": null, "shares_of_the_band_edges_percent": null}, "ground_state": {"method": "r²SCAN+rVV10", "program": "our DFT code", "energy_above_hull_meV_per_atom": 0, "magnetic_order": "ferromagnetic", "kind_of_order_is_decided_in_this_method": false}, "notes_on_the_results": {"notes": ["A run for this analysis departs from the ground state's: the gap between the same k-points is 0.02 eV in place of 0.30. So one of the two isn't converged, or they are in different states. For that reason its figures, which follow, don't count as the crystal's values. Filled states per atom, of the shells that this analysis covers, with their centre, and in brackets their mean energies around the 10% and the 90% mark: Cs 5p, 6.0 electrons at −8.94 eV (−9.12 to −8.85); U 6d, 2.5 electrons at −3.57 eV (−10.73 to −1.87); U 5f, 3.1 electrons at −1.07 eV (−2.03 to −0.26); Te 5s, 1.7 electrons at −10.79 eV (−11.23 to −9.73); Te 5p, 4.7 electrons at −2.29 eV (−3.44 to −1.38). Energies are from the valence-band top, and states are counted down to −12 eV, or −17 for Cs 5p, U 6d, Te 5s and Te 5p. A shell may have gaps between its marks, and a little weight in a distant band can pull either one far out. The d shell of U is wide enough to take in part of its neighbours' states, so its count can be too high. The highest energy at which Cs 5p holds most of the states is −8.79 eV, and the next band begins 4.70 eV above that. In reality the 5f states of U are much changed by spin–orbit coupling and by correlation, which are left out, so their figures are only a rough guide.", "A run for this analysis departs from the ground state's: the gap between the same k-points is 0.02 eV in place of 0.30. So one of the two isn't converged, or they are in different states. For that reason its figures, which follow, don't count as the crystal's values. States within 0.3 eV of the valence-band top: 71% U 5f, 22% Te 5p and 5% U 6d. The highest filled state itself is 66% U 5f and 33% Te 5p. The d shell of U is wide enough to take in part of its neighbours' states, so its share can be too high. States within 0.3 eV of the conduction-band bottom: 67% U 5f, 27% Te 5p and 3% U 6d. The lowest empty state itself is 76% U 5f and 22% Te 5p. The analysis covers only U 6d, U 5f, Te 5s and Te 5p, so any other shell, such as the s of Cs, Li and U, counts among the other orbitals, however large its part. The other spin's edge lies 0.65 eV below the top and 1.15 eV above the bottom. The top and the bottom have the same spin. In reality the 5f states of U are much changed by spin–orbit coupling and by correlation, which are left out, so their figures are only a rough guide.", "The remaining notes are on the crystal's structure and ground state.", "The magnetic order is undecided, since an order that lay near or below parallel spins in rougher runs has no final run on this structure.", "The gap depends on the magnetic order: on the k-points of the final runs in r²SCAN+rVV10, an order with opposed spins at +6.0 meV per U has a gap about 0.4 eV wider than the given order's. Relaxing the crystal in its magnetic order failed or led to another order, so its structure is not its own minimum.", "A distortion to a lower symmetry shifts atoms by up to 0.01 Å, which is averaged out in the structure that is given.", "In r²SCAN+rVV10, a gap as narrow as this crystal's is often half the real one, or less."]}, "run_times": {"this_property": ["Our DFT code, r²SCAN+rVV10 single point with density of states, 2 runs (24 atoms, 245-point k-mesh for the density of states, spin-polarised): 19 min (100 k-points) and 23 min (48 k-points) on 16 vCPUs (Intel Xeon)."]}}